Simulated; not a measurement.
{"material": "Ia-3 Lu₂O₃(110) on Fm-3m ZrO₂(110)", "family": "junctions of semiconductors and insulators", "design": {"substrate": "ZrO2 Fm-3m", "film": "Lu2O3", "fit": 1}, "method": "One abrupt interface between two stoichiometric slabs in vacuum, at 0 K, with the film strained to the substrate. Indices are on the axes of each space group's standard setting. Each crystal was relaxed beforehand in r²SCAN+rVV10 in VASP. The learned potential PET-MAD ranked its faces and endings, and with D3 chose the arrangement, and but for magnetic metals and some other magnets set the film's thinning and inner displacements and each slab's far face, which DFT holds as they are. r²SCAN+rVV10 in our DFT code (PAW, 480 eV, dipole correction) relaxed up to 6 Å on each side of the interface, and the same atoms of each slab alone, for up to three pairs of endings. The values are those of the pair with the highest work of separation less the cost of its two cuts, which is the potential's less what the bare slabs gain in DFT. Band edges are those of the unstrained bulk crystals in HSE06, plus any spin–orbit shift from r²SCAN in VASP, lined up by the atoms' potentials in each slab's middle, and followed to the interface along any field there.", "check_against_measurements": {"summary": "The valence offsets were compared with published measurements on 103 pairs, whatever face was measured, and the conduction offsets on 40, many of them derived from measured gaps. They were 0.91 and 0.93 eV off (root mean square). Half of the valence offsets were within 0.38 eV, but 19 missed by over 1 eV, and the worst by 3.9 eV. Sorted afterwards, those with a face that is said to be made neutral by a partly filled plane, or with a warning of a field, did no better than predicting no change, and those with a gap of over 6 eV were about 1.2 eV off. The work and the dipole are unchecked. About a fifth of the library was added after this comparison: most of its magnets, ordered alloys and semimetals, every crystal of over 24 atoms, and those with Pr, Nd or a noble gas.", "properties": {"valence offset": {"bar": "missed, with a mean error in a change of 0.92 eV, against a bar of 0.35 and 1.76 for predicting no change", "least_change_taken_as_resolved": "0.95 eV"}, "conduction offset": {"bar": "missed, with a mean error in a change of 0.70 eV, against a bar of 0.35 and 1.42 for predicting no change", "least_change_taken_as_resolved": "0.95 eV"}}}, "warnings": ["The 4f electrons of Lu are held in the core, as for a trivalent atom, by pslibrary's PAW files with an added f projector that was set by agreement with VASP.", "Only those faces of Lu₂O₃ that have small cells were tried, so it may have one of lower energy.", "Nothing tests how far the two crystals would react in time, or whether this interface could be grown. Other faces, endings or oxygen contents can give very different values."], "caution": "Some of these results are doubtful; see the notes after them.", "substrate": {"formula": "ZrO2", "space_group": "Fm-3m", "face": "(110)", "cells_in_the_ending": 1, "outer_planes_before_relaxing": "ZrO₂, ZrO₂ at 1.8 Å", "on_the_relaxed_bare_face": "each element's outermost atom lies at a depth of 0.0 Å for O and 0.3 Å for Zr", "hse06_gap_eV": 5.0, "r2scan_rvv10_gap_without_spin_orbit_coupling_eV": 3.89, "spin_orbit_coupling_included": true, "bare_ionisation_energy_eV": 6.53, "bare_electron_affinity_eV": 1.53}, "film": {"formula": "Lu2O3", "space_group": "Ia-3", "face": "(110)", "cells_in_the_ending": 1, "outer_planes_before_relaxing": "LuO₃, Lu₃O₂ at 0.4 Å, O at 0.6 Å, Lu₃O₃ at 2.0 Å", "on_the_relaxed_bare_face": "each element's outermost atom lies at a depth of 0.0 Å for O and 0.2 Å for Lu", "note": "The lattice lengths are the unstrained crystal's, and the bare levels the strained film's.", "hse06_gap_eV": 5.72, "r2scan_rvv10_gap_without_spin_orbit_coupling_eV": 4.64, "spin_orbit_coupling_included": true, "bare_ionisation_energy_eV": 6.21, "bare_electron_affinity_eV": 0.49}, "fit": "1 cell of Lu₂O₃(110) on 4 of ZrO₂(110), with [1-11] along [1-1-1], in 73.0 Å² and 232 atoms; the film is strained by −0.8% and −0.8% in the plane and +0.8% along its normal", "values": {"valence_offset_eV": -0.27, "conduction_offset_eV": 0.45, "work_of_separation_J_per_m2": 3.41, "shortest_distance_across_A": 2.08, "interface_dipole_eV": -0.59, "alignment": "straddling (type I), with the lower conduction edge in ZrO₂ and the higher valence edge in ZrO₂"}, "standard_errors": {"work_of_separation_J_per_m2": 0.03, "valence_offset_eV": 0.03, "conduction_offset_eV": 0.03, "interface_dipole_eV": 0.13}, "definitions": {"valence_offset_eV": "The film's valence edge less the substrate's.", "conduction_offset_eV": "The film's conduction edge less the substrate's.", "work_of_separation_J_per_m2": "The energy to part the interface into two relaxed slabs, with the film still strained.", "shortest_distance_across_A": "The shortest distance between an atom of the substrate and one of the film.", "interface_dipole_eV": "How far joining raises the film's levels against the substrate's, from where a common vacuum level puts them.", "standard_errors": "Rough allowances for tied endings, a field in a slab, charge in r²SCAN's bands or a semimetal's gap on the k-mesh. They aren't statistical, and leave out the method's own error."}, "search": ["the learned potential PET-MAD, with D3's dispersion, relaxed 32 placings of 2 pairs of endings, and has a work of separation of 3.33 J/m² for this one", "ZrO₂ ends, before relaxing and in one cell of its face, in ZrO₂, ZrO₂ at 1.8 Å", "Lu₂O₃ ends, before relaxing and in one cell of its face, in LuO₃, Lu₃O₂ at 0.4 Å, O at 0.6 Å, Lu₃O₃ at 2.0 Å"], "other_endings": ["in the same DFT with Lu₂O₃ ending in Lu₃O₃, LuO₃ at 0.4 Å, LuO₃ at 1.8 Å, Lu₃O₂ at 2.2 Å, which ranks 0.05 J/m² behind: valence offset −0.33 eV, conduction offset +0.39 eV, dipole −0.86 eV and work of separation 3.35 J/m², with a bare ionisation energy of 6.00 eV for Lu₂O₃ and Lu–O nearest across (its joined cell's furthest atom, of O, moved 0.35 Å)", "another pair of endings ties with the first, in this ranking or in the potential's alone, so its values could have come first"], "bonding": "shortest distance across 2.08 Å (O–Zr, the film's atom first); contacts within 1.17 times their covalent radii and 0.7 Å of both atoms' shortest: O–Zr 8.2 per nm² at 2.08–2.34 Å, Lu–O 11.0 per nm² at 2.12–2.29 Å", "structure": {"cell_A": [[7.185, 5.081, 0.0], [-7.185, 5.081, 0.0], [0.0, 0.0, 50.4]], "symbols": "Zr O O Zr O O Zr O O Zr O O Zr O O Zr O O Zr O O Zr O O Zr O O Zr O O Zr O O Zr O O Zr O O Zr O O Zr O O Zr O O Zr O O Zr O O Zr O O Zr O O Zr O O Zr O O Zr O O Zr O O Zr O O Zr O O Zr O O Zr O O Zr O O Zr O O Zr O O Zr O O Zr O O Zr O O Zr O O Zr O O Zr O O Zr O O Zr O O Zr O O Zr O O Zr O O Zr O O Zr O O Lu O O O Lu Lu O O O Lu O Lu O O Lu Lu O O Lu O Lu O O O Lu Lu O O O Lu O Lu O O Lu Lu O O Lu O Lu O O O Lu Lu O O O Lu O Lu O O Lu Lu O O Lu O Lu O O O Lu Lu O O O Lu O Lu O O Lu Lu O O Lu O Lu O O O Lu Lu O O O Lu O Lu O O Lu Lu O O Lu O", "substrate_atoms": 132, "positions_from_the_learned_potential_A": [[-3.59, 5.08, 7.18], [-1.8, 6.31, 6.92], [5.39, 3.86, 6.92], [-1.79, 7.62, 8.57], [3.59, 3.8, 8.76], [-3.59, 6.35, 8.76], [-3.59, 5.08, 10.62], [-1.8, 6.35, 10.55], [5.39, 3.82, 10.55], [-1.8, 7.62, 12.34], [3.59, 3.81, 12.34], [-3.59, 6.35, 12.34], [-3.59, 5.08, 14.14], [-1.8, 6.35, 14.14], [-1.8, 8.89, 14.14], [-1.8, 7.62, 15.93], [3.59, 3.81, 15.93], [-3.59, 6.35, 15.93], [-3.59, 5.08, 17.73], [-1.8, 6.35, 17.73], [5.39, 3.81, 17.73], [-1.8, 7.62, 19.52], [3.59, 3.81, 19.52], [-3.59, 6.35, 19.52], [-3.63, 5.03, 21.25], [-1.91, 6.19, 21.32], [-1.74, 8.76, 21.33], [-1.77, 7.59, 23.09], [3.51, 4.02, 23.06], [-3.66, 6.57, 23.31], [-3.59, 5.18, 24.85], [-1.61, 6.21, 24.81], [-1.85, 8.79, 24.76], [0.0, 10.16, 7.18], [-5.39, 6.31, 6.92], [1.8, 3.86, 6.92], [1.8, 2.54, 8.57], [0.0, 3.8, 8.76], [0.0, 1.27, 8.76], [7.18, 5.08, 10.62], [1.8, 1.27, 10.55], [1.8, 3.82, 10.55], [1.8, 2.54, 12.34], [0.0, 3.81, 12.34], [0.0, 1.27, 12.34], [0.0, 0.0, 14.14], [1.8, 1.27, 14.14], [1.8, 3.81, 14.14], [1.8, 2.54, 15.93], [0.0, 3.81, 15.93], [0.0, 1.27, 15.93], [0.0, 0.0, 17.73], [1.8, 1.27, 17.73], [1.8, 3.81, 17.73], [1.8, 2.54, 19.52], [0.0, 3.81, 19.52], [0.0, 1.27, 19.52], [-7.16, 5.08, 21.31], [-5.36, 6.21, 21.34], [1.67, 3.66, 21.36], [1.75, 2.63, 23.17], [-0.09, 4.03, 23.29], [-0.01, 1.45, 23.09], [0.02, 10.1, 24.86], [-5.53, 6.23, 25.15], [1.87, 3.71, 24.95], [0.0, 5.08, 7.18], [1.8, 6.31, 6.92], [-5.39, 3.86, 6.92], [1.8, 7.62, 8.57], [0.0, 8.88, 8.76], [0.0, 6.35, 8.76], [-0.0, 5.08, 10.62], [1.8, 6.35, 10.55], [-5.39, 3.82, 10.55], [1.8, 7.62, 12.34], [-0.0, 8.89, 12.34], [0.0, 6.35, 12.34], [0.0, 5.08, 14.14], [1.8, 6.35, 14.14], [1.8, 8.89, 14.14], [1.8, 7.62, 15.93], [0.0, 8.89, 15.93], [0.0, 6.35, 15.93], [0.0, 5.08, 17.73], [1.8, 6.35, 17.73], [-5.39, 3.81, 17.73], [1.8, 7.62, 19.52], [0.0, 8.89, 19.52], [0.0, 6.35, 19.52], [-0.02, 5.09, 21.35], [1.93, 6.2, 21.37], [1.77, 8.74, 21.3], [1.83, 7.58, 23.14], [0.14, 9.05, 23.16], [0.0, 6.65, 22.75], [-0.03, 4.85, 25.22], [1.53, 6.19, 24.82], [-5.11, 3.69, 25.0], [3.59, 5.08, 7.18], [5.39, 6.31, 6.92], [-1.8, 3.86, 6.92], [-1.79, 2.54, 8.57], [-3.59, 3.8, 8.76], [3.59, 6.35, 8.76], [3.59, 5.08, 10.62], [-1.8, 1.27, 10.55], [-1.8, 3.82, 10.55], [-1.8, 2.54, 12.34], [-3.59, 3.81, 12.34], [3.59, 6.35, 12.34], [3.59, 5.08, 14.14], [-1.8, 1.27, 14.14], [-1.8, 3.81, 14.14], [-1.8, 2.54, 15.93], [-3.59, 3.81, 15.93], [3.59, 6.35, 15.93], [3.59, 5.08, 17.73], [5.39, 6.35, 17.73], [-1.8, 3.81, 17.73], [-1.8, 2.54, 19.52], [-3.59, 3.81, 19.52], [3.59, 6.35, 19.52], [3.63, 5.04, 21.27], [5.34, 6.22, 21.37], [-1.71, 3.65, 21.34], [-1.81, 2.6, 23.18], [-3.55, 4.0, 23.04], [3.67, 6.55, 23.41], [3.59, 5.01, 24.95], [5.6, 6.2, 25.19], [-2.06, 3.72, 25.11], [-3.91, 4.89, 43.41], [1.99, 4.1, 43.48], [-1.81, 8.44, 43.46], [-5.63, 6.13, 43.41], [-0.01, 9.7, 43.21], [0.02, 4.66, 43.18], [5.7, 6.09, 43.08], [1.9, 8.49, 43.13], [-1.97, 3.99, 43.31], [3.9, 4.89, 43.02], [-0.05, 6.21, 41.84], [2.01, 2.44, 41.88], [-3.44, 6.03, 41.72], [3.42, 6.51, 41.56], [-1.86, 2.46, 41.63], [-1.79, 7.51, 41.54], [0.13, 3.46, 41.46], [-0.16, 8.98, 41.2], [1.59, 7.54, 41.23], [3.69, 3.76, 41.19], [-0.25, 4.99, 39.88], [5.62, 6.14, 39.83], [1.7, 1.54, 39.85], [-2.12, 3.79, 39.74], [-3.6, 5.36, 39.64], [3.61, 5.33, 39.66], [-5.06, 3.79, 39.56], [-1.69, 6.56, 39.49], [1.56, 6.09, 39.47], [-6.96, 5.04, 39.41], [3.53, 3.78, 38.14], [-1.58, 2.49, 38.06], [0.15, 3.93, 38.05], [-0.17, 8.55, 37.9], [1.79, 2.47, 37.82], [1.79, 7.55, 37.82], [3.75, 6.55, 37.74], [-3.75, 6.09, 37.58], [-2.02, 7.53, 37.57], [0.06, 1.16, 37.49], [3.36, 5.01, 36.24], [-5.16, 3.9, 36.16], [-1.9, 3.44, 36.14], [1.46, 6.23, 36.08], [-0.01, 4.66, 35.99], [-0.01, 9.77, 35.99], [-1.47, 6.22, 35.9], [1.89, 3.44, 35.84], [5.15, 3.9, 35.83], [-3.37, 5.01, 35.74], [-0.07, 1.15, 34.49], [2.02, 7.54, 34.42], [3.75, 6.09, 34.4], [-3.76, 6.56, 34.25], [-1.8, 7.55, 34.17], [-1.8, 2.47, 34.17], [0.16, 8.54, 34.09], [-0.17, 3.93, 33.93], [1.56, 2.48, 33.92], [-3.54, 3.79, 33.85], [6.95, 5.01, 32.59], [-1.56, 6.12, 32.51], [1.69, 6.58, 32.5], [5.06, 3.79, 32.44], [3.59, 5.36, 32.34], [-3.59, 5.34, 32.34], [2.12, 3.79, 32.25], [-1.7, 1.49, 32.19], [-5.62, 6.12, 32.18], [0.23, 5.01, 32.1], [-3.66, 3.81, 30.83], [-1.56, 7.56, 30.73], [0.17, 9.02, 30.76], [-0.17, 3.47, 30.59], [1.81, 7.56, 30.51], [1.79, 2.47, 30.46], [-3.44, 6.56, 30.41], [3.43, 6.07, 30.29], [-2.04, 2.46, 30.27], [0.07, 6.24, 30.17], [-3.82, 5.05, 28.86], [1.99, 3.9, 28.8], [-1.82, 8.45, 28.78], [1.5, 1.17, 28.69], [0.02, 9.75, 28.69], [-0.02, 4.68, 28.67], [-1.49, 1.13, 28.61], [1.94, 8.5, 28.53], [-2.05, 3.9, 28.52], [3.85, 4.94, 28.47], [-0.05, 6.15, 27.05], [2.01, 2.48, 26.89], [-3.44, 6.0, 26.86], [3.42, 6.37, 26.84], [-1.89, 2.44, 26.86], [-1.76, 7.56, 26.62], [0.05, 3.44, 26.78], [-0.05, 9.06, 26.65], [1.61, 7.49, 26.63], [3.7, 3.77, 26.67]], "relaxed_positions_A": [[-3.59, 5.08, 7.18], [-1.8, 6.31, 6.92], [5.39, 3.86, 6.92], [-1.79, 7.62, 8.57], [3.59, 3.8, 8.76], [-3.59, 6.35, 8.76], [-3.59, 5.08, 10.62], [-1.8, 6.35, 10.55], [5.39, 3.82, 10.55], [-1.8, 7.62, 12.34], [3.59, 3.81, 12.34], [-3.59, 6.35, 12.34], [-3.59, 5.08, 14.14], [-1.8, 6.35, 14.14], [-1.8, 8.89, 14.14], [-1.8, 7.62, 15.93], [3.59, 3.81, 15.93], [-3.59, 6.35, 15.93], [-3.59, 5.08, 17.73], [-1.8, 6.35, 17.73], [5.39, 3.81, 17.73], [-1.8, 7.62, 19.52], [3.59, 3.81, 19.52], [-3.59, 6.35, 19.52], [-3.63, 5.03, 21.26], [-1.9, 6.19, 21.31], [-1.74, 8.76, 21.34], [-1.77, 7.58, 23.1], [3.51, 3.99, 23.07], [-3.66, 6.55, 23.29], [-3.59, 5.19, 24.86], [-1.62, 6.22, 24.82], [-1.85, 8.8, 24.76], [0.0, 10.16, 7.18], [-5.39, 6.31, 6.92], [1.8, 3.86, 6.92], [1.8, 2.54, 8.57], [0.0, 3.8, 8.76], [0.0, 1.27, 8.76], [7.18, 5.08, 10.62], [1.8, 1.27, 10.55], [1.8, 3.82, 10.55], [1.8, 2.54, 12.34], [0.0, 3.81, 12.34], [0.0, 1.27, 12.34], [0.0, 0.0, 14.14], [1.8, 1.27, 14.14], [1.8, 3.81, 14.14], [1.8, 2.54, 15.93], [0.0, 3.81, 15.93], [0.0, 1.27, 15.93], [0.0, 0.0, 17.73], [1.8, 1.27, 17.73], [1.8, 3.81, 17.73], [1.8, 2.54, 19.52], [0.0, 3.81, 19.52], [0.0, 1.27, 19.52], [-7.16, 5.08, 21.32], [-5.36, 6.21, 21.33], [1.67, 3.65, 21.36], [1.74, 2.62, 23.19], [-0.09, 4.01, 23.3], [-0.01, 1.44, 23.08], [0.02, 10.09, 24.85], [-5.53, 6.24, 25.14], [1.86, 3.71, 24.97], [0.0, 5.08, 7.18], [1.8, 6.31, 6.92], [-5.39, 3.86, 6.92], [1.8, 7.62, 8.57], [0.0, 8.88, 8.76], [0.0, 6.35, 8.76], [-0.0, 5.08, 10.62], [1.8, 6.35, 10.55], [-5.39, 3.82, 10.55], [1.8, 7.62, 12.34], [0.0, 8.89, 12.34], [0.0, 6.35, 12.34], [0.0, 5.08, 14.14], [1.8, 6.35, 14.14], [1.8, 8.89, 14.14], [1.8, 7.62, 15.93], [0.0, 8.89, 15.93], [0.0, 6.35, 15.93], [0.0, 5.08, 17.73], [1.8, 6.35, 17.73], [-5.39, 3.81, 17.73], [1.8, 7.62, 19.52], [0.0, 8.89, 19.52], [0.0, 6.35, 19.52], [-0.01, 5.09, 21.36], [1.92, 6.19, 21.36], [1.77, 8.74, 21.3], [1.83, 7.58, 23.15], [0.14, 9.04, 23.16], [0.01, 6.64, 22.77], [-0.03, 4.84, 25.23], [1.55, 6.19, 24.82], [-5.11, 3.69, 25.0], [3.59, 5.08, 7.18], [5.39, 6.31, 6.92], [-1.8, 3.86, 6.92], [-1.79, 2.54, 8.57], [-3.59, 3.8, 8.76], [3.59, 6.35, 8.76], [3.59, 5.08, 10.62], [-1.8, 1.27, 10.55], [-1.8, 3.82, 10.55], [-1.8, 2.54, 12.34], [-3.59, 3.81, 12.34], [3.59, 6.35, 12.34], [3.59, 5.08, 14.14], [-1.8, 1.27, 14.14], [-1.8, 3.81, 14.14], [-1.8, 2.54, 15.93], [-3.59, 3.81, 15.93], [3.59, 6.35, 15.93], [3.59, 5.08, 17.73], [5.39, 6.35, 17.73], [-1.8, 3.81, 17.73], [-1.8, 2.54, 19.52], [-3.59, 3.81, 19.52], [3.59, 6.35, 19.52], [3.63, 5.04, 21.3], [5.35, 6.22, 21.36], [-1.72, 3.64, 21.35], [-1.81, 2.6, 23.2], [-3.55, 3.98, 23.05], [3.67, 6.52, 23.37], [3.58, 5.01, 24.95], [5.6, 6.21, 25.16], [-2.06, 3.73, 25.13], [-3.91, 4.88, 43.33], [1.99, 4.1, 43.4], [-1.81, 8.43, 43.38], [-5.63, 6.12, 43.32], [-0.01, 9.69, 43.13], [0.01, 4.65, 43.1], [5.7, 6.08, 43.0], [1.9, 8.48, 43.04], [-1.97, 3.98, 43.23], [3.9, 4.88, 42.93], [-0.05, 6.2, 41.75], [2.01, 2.44, 41.8], [-3.44, 6.02, 41.63], [3.42, 6.5, 41.47], [-1.86, 2.45, 41.54], [-1.79, 7.5, 41.45], [0.13, 3.45, 41.37], [-0.16, 8.97, 41.12], [1.59, 7.53, 41.15], [3.69, 3.75, 41.1], [-0.25, 4.98, 39.79], [5.62, 6.13, 39.74], [1.7, 1.53, 39.76], [-2.13, 3.78, 39.66], [-3.6, 5.36, 39.56], [3.61, 5.32, 39.58], [-5.07, 3.78, 39.48], [-1.69, 6.56, 39.4], [1.56, 6.08, 39.39], [-6.96, 5.03, 39.33], [3.53, 3.77, 38.05], [-1.58, 2.48, 37.98], [0.15, 3.92, 37.97], [-0.17, 8.55, 37.81], [1.79, 2.46, 37.73], [1.79, 7.55, 37.73], [3.75, 6.54, 37.65], [-3.75, 6.08, 37.5], [-2.02, 7.53, 37.48], [0.05, 1.15, 37.41], [3.36, 5.0, 36.16], [-5.17, 3.89, 36.07], [-1.9, 3.44, 36.06], [1.46, 6.22, 36.0], [-0.01, 4.65, 35.91], [-0.01, 9.76, 35.91], [-1.47, 6.22, 35.81], [1.89, 3.43, 35.76], [5.15, 3.89, 35.74], [-3.37, 5.0, 35.66], [-0.07, 1.14, 34.4], [2.02, 7.53, 34.33], [3.75, 6.08, 34.32], [-3.76, 6.55, 34.16], [-1.8, 7.54, 34.08], [-1.8, 2.46, 34.08], [0.15, 8.54, 34.01], [-0.17, 3.92, 33.85], [1.56, 2.47, 33.83], [-3.54, 3.78, 33.76], [6.95, 5.0, 32.51], [-1.56, 6.11, 32.42], [1.69, 6.57, 32.41], [5.05, 3.78, 32.35], [3.59, 5.35, 32.26], [-3.59, 5.33, 32.26], [2.12, 3.78, 32.17], [-1.7, 1.48, 32.11], [-5.62, 6.11, 32.09], [0.22, 5.01, 32.01], [-3.67, 3.8, 30.76], [-1.56, 7.55, 30.68], [0.17, 8.99, 30.7], [-0.17, 3.46, 30.52], [1.8, 7.55, 30.46], [1.79, 2.46, 30.42], [-3.44, 6.56, 30.35], [3.43, 6.09, 30.23], [-2.05, 2.46, 30.21], [0.08, 6.22, 30.11], [-3.83, 5.04, 28.83], [1.99, 3.89, 28.76], [-1.82, 8.47, 28.74], [1.5, 1.15, 28.66], [0.02, 9.74, 28.66], [-0.03, 4.66, 28.64], [-1.49, 1.12, 28.57], [1.92, 8.5, 28.49], [-2.06, 3.89, 28.48], [3.85, 4.93, 28.44], [-0.05, 6.14, 27.03], [2.02, 2.48, 26.9], [-3.44, 6.03, 26.86], [3.43, 6.39, 26.83], [-1.88, 2.43, 26.85], [-1.76, 7.57, 26.61], [0.05, 3.41, 26.78], [-0.05, 9.03, 26.64], [1.6, 7.49, 26.62], [3.71, 3.77, 26.66]], "largest_force_eV_per_A": 0.013}, "notes_on_the_results": {"known_limit": "Where our DFT code holds a lanthanide's 4f shell in the core, it uses pslibrary's PAW files with an added f projector. That projector was set by agreement with VASP, so a repeat in VASP isn't wholly independent. Our DFT code often warns that a k-mesh, which is shifted off Γ, lacks the crystal's symmetry. For 107 bulk crystals with that warning, the HSE06 gaps were within 0.1 eV of VASP's. Its effect on the slabs is untested. "}, "run_times": ["structure search with the learned potential PET-MAD and D3 (232 atoms): 886 s on 16 vCPUs (AMD EPYC).", "r²SCAN+rVV10 potentials and edges of a bulk crystal in our DFT code (3 atoms): 3 s on 16 vCPUs (AMD EPYC).", "HSE06 band edges of a bulk crystal in our DFT code (3 atoms): 7 s on 16 vCPUs (Intel Xeon).", "r²SCAN+rVV10 potentials and edges of a bulk crystal in our DFT code (40 atoms): 13 s on 16 vCPUs (AMD EPYC).", "HSE06 band edges of a bulk crystal in our DFT code (40 atoms): 102 s on 60 vCPUs (AMD EPYC).", "r²SCAN+rVV10 relaxation of a slab in our DFT code, 4 runs (100 to 232 atoms): 238 to 3,263 s each on 16 vCPUs (AMD EPYC, Intel Xeon).", "r²SCAN+rVV10 single point of a slab in our DFT code, 2 runs (232 atoms): 647 to 1,041 s each on 60 vCPUs (AMD EPYC, Intel Xeon).", "r²SCAN+rVV10 relaxation of a slab in our DFT code (132 atoms): 109 s on 16 vCPUs (Intel Xeon).", "r²SCAN+rVV10 single point of a slab in our DFT code (132 atoms): 150 s on 16 vCPUs (AMD EPYC).", "r²SCAN+rVV10 single point of a slab in our DFT code, 2 runs (100 atoms): 290 to 358 s each on 16 vCPUs (AMD EPYC)."]}